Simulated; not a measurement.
{"formula": "Ba3ScRhO6", "space_group": "R-3c", "property": "orbital make-up of the electronic states", "method": {"name": "r²SCAN, with Löwdin's projections of the states", "program": "our DFT code", "known_error": "In our tests on 61 crystals, our DFT code and VASP agreed within 0.05 eV on a centre and 1 point on a share nine times in ten, but another choice of orbitals often changes a share by 10 to 60% of itself, and typically moves a centre by 0.1 eV, or by 0.3 for an early metal's d and 0.7 for a metal's p."}, "notes": ["Our DFT code projects the states on free atoms' orbitals, made orthogonal by Löwdin's method, and our own script averages over energy, so counts and shares are approximate.", "A shell's centre is the mean energy of the middle 80% of its filled states, over all its element's atoms, and its marks are the means around their 10% and 90% points. Its count includes its share of the bonds, so a formally empty shell has one too.", "What a shell has below the lowest energy that is counted, as in the 2s bands of N, O and F, is left out, so its count can be short.", "Energies are from the valence-band top, and states are counted down to −12 eV, or −17 for Ba 5p. A shell may have gaps between its marks, so its centre is a mean and needn't be a level. Weight in a distant band can pull a mark far out, and the centre too.", "The shares of the highest filled and the lowest empty state are means over any states that are degenerate with them. Those within 0.3 eV can differ, since a flatter band nearby can outweigh that state.", "The rest of the states lies in shells that aren't named, such as most elements' outer s, or in no orbital, as between the atoms. Most metals' empty p shells aren't projected on, so their neighbours' counts and shares take in part of that weight.", "The empty d shell of Ba is projected on for the shares, and not for the counts.", "The d shells of Ba and Sc are wide enough to take in part of the neighbours' states, so their weight in the filled states can be too high.", "These states are calculated without spin–orbit coupling, which would split Ba 5p.", "The remaining notes are on the crystal's structure and ground state.", "In our tests on compounds of Rh, Ir, Pd, Pt or Au with oxygen or a halogen, the gap in r²SCAN was typically 30 to 50% narrower than HSE06's, which may itself be too wide."], "values": {"filled_shells": {"Ba 5p": {"electrons_per_atom": 5.8, "centre_eV": -11.78, "lower_mark_eV": -12.3, "upper_mark_eV": -10.5}, "Sc 3d": {"electrons_per_atom": 1.2, "centre_eV": -3.14, "lower_mark_eV": -4.7, "upper_mark_eV": -1.3}, "Rh 4d": {"electrons_per_atom": 7.3, "centre_eV": -2.24, "lower_mark_eV": -4.7, "upper_mark_eV": -0.2}, "O 2p": {"electrons_per_atom": 5.1, "centre_eV": -2.86, "lower_mark_eV": -4.5, "upper_mark_eV": -1.3}}, "shares_within_0.3_eV_of_the_valence_band_top_percent": {"Rh 4d": 60, "O 2p": 34, "Ba 5d": 3, "Sc 3d": 2, "the rest": 2}, "shares_within_0.3_eV_of_the_conduction_band_bottom_percent": {"Rh 4d": 48, "O 2p": 29, "Ba 5d": 11, "Sc 3d": 3, "the rest": 8}, "shares_of_the_highest_filled_state_percent": {"Rh 4d": 54, "O 2p": 43, "Ba 5d": 2, "the rest": 2}, "shares_of_the_lowest_empty_state_percent": {"Rh 4d": 42, "O 2p": 22, "Ba 5d": 21, "Sc 3d": 8, "the rest": 7}}, "structure": {"cell": {"a": 10.203, "c": 11.256}, "sites": [["Ba", "18e", 0.3681, 0, 0.25], ["Sc", "6a", 0, 0, 0.25], ["Rh", "6b", 0, 0, 0], ["O", "36f", 0.0186, 0.1636, 0.3798]], "relaxed_in": "r²SCAN", "starting_structure": "a guess, made by putting other elements into another crystal's structure, and relaxing or resizing it with learned potentials"}, "ground_state": {"method": "r²SCAN", "program": "our DFT code", "energy_above_hull_meV_per_atom": 0, "magnetic_order": "none"}, "notes_on_the_results": {"notes": ["The highest energy at which Ba 5p holds most of the states is −11.25 eV, and the next band begins 5.95 eV above that."]}, "run_times": {"this_property": ["Our DFT code, r²SCAN single point with density of states, 2 runs (22 atoms, 4×4×4 k-mesh, 8×8×8 k-mesh for the density of states): 28 to 31 s each on 16 vCPUs (AMD EPYC).", "Of these, the runs added for the analysis of the shells (methods run: r²SCAN) used 8.3 vCPU-minutes.", "Of these, the runs added for the analysis of the band edges (methods run: r²SCAN) used 7.5 vCPU-minutes.", "A calculation may also rest on runs that weren't added for it."]}}